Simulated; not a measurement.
{"material": "Pnma Ir₂Si(001) on I-42d AgGaS₂(110)", "family": "metals on semiconductors and insulators", "design": {"substrate": "AgGaS2", "film": "Ir2Si", "fit": 1}, "method": "One abrupt interface between two stoichiometric slabs in vacuum, at 0 K, with the film strained to the substrate. Each crystal was relaxed beforehand in r²SCAN+rVV10 in VASP. The learned potential PET-MAD ranked its faces and endings, and with D3 chose the arrangement, and but for a ferromagnet set the film's thinning and inner displacements and each slab's far face, which DFT holds as they are. r²SCAN+rVV10 in our DFT code (PAW, 480 eV, dipole correction) relaxed up to 6 Å on each side of the interface, and the same atoms of each slab alone, for up to three pairs of endings. The values are those of the pair with the highest work of separation less what its two cuts cost in the potential. Band edges are those of the unstrained bulk crystals in HSE06, plus any spin–orbit shift from r²SCAN in VASP, lined up by the atoms' potentials in each slab's middle, and followed to the interface along any field there.", "check_against_measurements": {"summary": "The barriers were compared with published measurements on 249 pairs, whatever face was measured and with a pair's two barriers related by its measured gap, and were 0.45 eV off for electrons and 0.53 for holes (root mean square), with the largest misses on wide gaps. Their differences between two substrates under one metal beat predicting none, though for electrons only narrowly without the gaps of over 5 eV, but those between two metals on one substrate didn't: they were 0.44 eV off against 0.38, though 70% of those measured at 0.2 eV or more had the right sign. The works were compared with those of 62 pairs, mostly from liquid drops on ceramics or glass and then raised by 28% (the median by which the solid metals' calculated surface energies exceed their liquids' measured surface tensions), and were 0.76 J/m² too high on average, most of all on nitrides, SiC and diamond, and their differences were worse than predicting none (1.04 against 0.54 J/m²). The dipole is unchecked. Where two metals' barriers were calculated to differ by 0.65 eV or more, the measured difference was typically a third of that, so a ranking of metals is the calculation's, and may not hold in real contacts. The 25 electron barriers that were calculated at 0.6 eV or less, with 1.5 eV or more for holes, were 0.5 eV too low on average. About a fifth of the library was added after this comparison: most of its magnets, ordered alloys and semimetals, every crystal of over 24 atoms, and those with Pr, Nd or a noble gas. Eleven electron barriers with those metals, seven of them Cr's, were then 0.77 eV off, or 0.43 without Cr on BN, which was 2.2 eV too low. Three more were stopped unfinished.", "properties": {"electron barrier": {"bar": "missed, with an error in a change of substrate of 0.63 eV, against a bar of 0.40 and 1.31 for predicting no change", "least_change_taken_as_resolved": "0.65 eV"}, "hole barrier": {"bar": "missed, with an error in a change of substrate of 0.80 eV, against a bar of 0.40 and 1.71 for predicting no change", "least_change_taken_as_resolved": "0.8 eV"}}, "failed": {"a barrier's change between two metals on one substrate": "an error of 0.44 eV, against a bar of 0.40 and 0.38 for predicting no change", "work of separation": "an error in a change of 1.04 J/m², against a bar of 0.45 and 0.54 for predicting no change"}}, "known_limit": "Against measurements of liquid metals on crystals with a gap, this method's works of separation did worse than predicting no change. They are those of ideal, clean faces, and can be many times the measured ones, above all on diamond, SiC and nitrides. Our DFT code often warns that a k-mesh, which is shifted off Γ, lacks the crystal's symmetry. For 107 bulk crystals with that warning, the HSE06 gaps were within 0.1 eV of VASP's. Its effect on the slabs is untested.", "warnings": ["Nothing tests whether the two crystals would react, or whether this interface could be grown. Other faces, endings or oxygen contents can give very different values."], "substrate": {"formula": "AgGaS2", "space_group": "I-42d", "lattice_lengths_A": [5.735, 5.735, 10.313], "face": "(110)", "cells_in_the_ending": 1, "outer_planes_before_relaxing": "AgGaS, S at 0.3 Å, AgGaS at 2.1 Å, S at 2.3 Å", "hse06_gap_eV": 2.27, "spin_orbit_coupling_included": true, "bare_ionisation_energy_eV": 6.52, "bare_electron_affinity_eV": 4.25}, "film": {"formula": "Ir2Si", "space_group": "Pnma", "lattice_lengths_A": [5.265, 3.976, 7.646], "face": "(001)", "cells_in_the_ending": 1, "outer_planes_before_relaxing": "IrSi, Ir at 1.0 Å, Ir at 1.7 Å, IrSi at 2.6 Å", "bare_work_function_eV": 5.17}, "fit": "2 cells of Ir₂Si(001) on 1 of AgGaS₂(110), with [110] along [1-11], in 41.8 Å² and 92 atoms; the film is strained by +2.0% and −2.1% in the plane and +0.4% along its normal", "values": {"electron_barrier_eV": 0.91, "hole_barrier_eV": 1.36, "work_of_separation_J_per_m2": 1.62, "shortest_distance_across_A": 2.15, "interface_dipole_eV": 0.02}, "standard_errors": {}, "definitions": {"electron_barrier_eV": "The substrate's conduction edge less the Fermi level.", "hole_barrier_eV": "The Fermi level less the substrate's valence edge.", "work_of_separation_J_per_m2": "The energy to part the interface into two relaxed slabs, with the film still strained.", "shortest_distance_across_A": "The shortest distance between an atom of the substrate and one of the film.", "interface_dipole_eV": "How far joining raises the film's levels against the substrate's, from where a common vacuum level puts them."}, "search": ["the learned potential PET-MAD, with D3's dispersion, relaxed 32 placings, and has a work of separation of 1.73 J/m² for this one", "AgGaS₂ ends, before relaxing and in one cell of its face, in AgGaS, S at 0.3 Å, AgGaS at 2.1 Å, S at 2.3 Å", "Ir₂Si ends, before relaxing and in one cell of its face, in IrSi, Ir at 1.0 Å, Ir at 1.7 Å, IrSi at 2.6 Å"], "other_endings": [], "bonding": "shortest distance across 2.15 Å (Si–S, the film's atom first); contacts within 1.17 times their covalent radii and 0.7 Å of both atoms' shortest: Si–S 4.8 per nm² at 2.15–2.24 Å, Ir–S 2.4 per nm² at 2.35 Å, Ir–Ga 7.2 per nm² at 2.49–2.55 Å, Ir–Ag 7.2 per nm² at 2.71–3.04 Å", "structure": {"cell_A": [[6.56, 0.0, 0.0], [-1.547, 6.375, 0.0], [0.0, 0.0, 50.4]], "symbols": "S Ag Ga S S Ag Ga S S Ag Ga S S Ag Ga S S Ag Ga S S Ag Ga S S Ag Ga S S Ag Ga S S Ag Ga S S Ag Ga S S Ag Ga S Ir Si Ir Ir Si Ir Ir Si Ir Ir Si Ir Ir Si Ir Ir Si Ir Ir Si Ir Ir Si Ir Ir Si Ir Ir Si Ir Ir Si Ir Ir Si Ir Ir Si Ir Ir Si Ir Ir Si Ir Ir Si Ir", "substrate_atoms": 44, "positions_from_the_learned_potential_A": [[2.85, 5.71, 6.99], [2.27, 3.53, 7.97], [6.1, 0.16, 8.02], [0.04, 2.32, 7.65], [-0.56, 5.52, 9.41], [1.96, 6.26, 9.3], [5.77, 3.25, 9.54], [3.64, 2.44, 9.76], [0.32, 2.53, 11.42], [6.54, 0.02, 11.6], [2.5, 3.18, 11.58], [2.63, 5.46, 11.69], [3.42, 2.27, 13.45], [-0.77, 3.19, 13.6], [3.28, -0.0, 13.6], [-0.44, 5.7, 13.76], [2.84, 5.7, 15.48], [2.51, 3.19, 15.63], [0.0, 0.0, 15.63], [0.14, 2.27, 15.78], [-0.63, 5.46, 17.5], [3.28, 0.0, 17.66], [-0.77, 3.19, 17.66], [3.61, 2.51, 17.81], [0.33, 2.51, 19.53], [0.0, 0.0, 19.69], [2.51, 3.19, 19.69], [2.65, 5.46, 19.84], [3.42, 2.27, 21.56], [-0.77, 3.19, 21.71], [3.28, -0.0, 21.71], [-0.44, 5.7, 21.87], [2.84, 5.73, 23.6], [2.57, 3.22, 23.77], [-0.0, 0.03, 23.72], [0.21, 2.28, 23.88], [-0.61, 5.42, 25.54], [3.18, 0.15, 25.73], [5.8, 3.14, 25.74], [3.64, 2.61, 26.02], [0.56, 2.85, 27.6], [-0.54, 6.35, 27.82], [3.25, 3.2, 28.2], [2.95, 5.83, 27.82], [1.54, 4.57, 43.41], [3.43, 3.09, 43.29], [-0.92, 3.92, 42.67], [1.16, 2.29, 41.94], [1.51, 4.59, 41.07], [3.67, 2.9, 40.86], [-0.33, 3.46, 39.8], [1.84, 1.76, 39.61], [2.21, 4.05, 38.8], [4.25, 2.44, 38.07], [-0.18, 3.35, 37.29], [1.69, 1.88, 37.12], [1.66, 4.48, 35.96], [3.53, 3.01, 35.78], [-0.89, 3.91, 35.0], [1.14, 2.31, 34.27], [1.52, 4.6, 33.45], [3.68, 2.89, 33.29], [-0.33, 3.47, 32.19], [1.83, 1.77, 32.0], [2.2, 4.09, 31.13], [4.26, 2.43, 30.42], [-0.23, 3.41, 29.63], [1.71, 1.87, 29.64], [5.59, 1.38, 43.41], [-0.62, 6.27, 43.29], [3.14, 0.74, 42.67], [3.67, 5.48, 41.94], [5.56, 1.41, 41.07], [-0.39, 6.08, 40.86], [3.72, 0.27, 39.8], [4.35, 4.94, 39.61], [6.26, 0.86, 38.8], [0.19, 5.63, 38.07], [3.88, 0.16, 37.29], [4.2, 5.06, 37.12], [5.71, 1.3, 35.96], [-0.52, 6.19, 35.78], [3.16, 0.72, 35.0], [3.65, 5.5, 34.28], [5.56, 1.41, 33.46], [-0.38, 6.08, 33.29], [3.72, 0.28, 32.19], [4.32, 4.96, 32.0], [6.22, 0.87, 31.14], [0.18, 5.63, 30.47], [3.72, 0.22, 29.67], [4.34, 5.0, 29.58]], "relaxed_positions_A": [[2.85, 5.71, 6.99], [2.27, 3.53, 7.97], [6.1, 0.16, 8.02], [0.04, 2.32, 7.65], [-0.56, 5.52, 9.41], [1.96, 6.26, 9.3], [5.77, 3.25, 9.54], [3.64, 2.44, 9.76], [0.32, 2.53, 11.42], [6.54, 0.02, 11.6], [2.5, 3.18, 11.58], [2.63, 5.46, 11.69], [3.42, 2.27, 13.45], [-0.77, 3.19, 13.6], [3.28, 0.0, 13.6], [-0.44, 5.7, 13.76], [2.84, 5.7, 15.48], [2.51, 3.19, 15.63], [0.0, 0.0, 15.63], [0.14, 2.27, 15.78], [-0.63, 5.46, 17.5], [3.28, 0.0, 17.66], [-0.77, 3.19, 17.66], [3.61, 2.51, 17.81], [0.33, 2.51, 19.53], [0.0, 0.0, 19.69], [2.51, 3.19, 19.69], [2.65, 5.46, 19.84], [3.42, 2.27, 21.56], [-0.77, 3.19, 21.71], [3.28, 0.0, 21.71], [-0.44, 5.7, 21.87], [2.84, 5.72, 23.59], [2.53, 3.21, 23.78], [-0.01, 0.05, 23.71], [0.16, 2.31, 23.88], [-0.68, 5.5, 25.58], [3.16, 0.13, 25.69], [5.73, 3.21, 25.72], [3.6, 2.59, 26.05], [0.54, 2.85, 27.47], [-0.82, 6.64, 27.85], [3.3, 3.07, 28.28], [2.97, 5.9, 27.83], [1.62, 4.52, 43.48], [3.51, 3.03, 43.37], [-0.83, 3.87, 42.75], [1.24, 2.24, 42.02], [1.59, 4.54, 41.15], [3.75, 2.85, 40.94], [-0.25, 3.41, 39.88], [1.92, 1.7, 39.68], [2.29, 3.99, 38.87], [4.33, 2.39, 38.15], [-0.1, 3.3, 37.37], [1.77, 1.82, 37.2], [1.74, 4.43, 36.03], [3.61, 2.95, 35.86], [-0.81, 3.86, 35.08], [1.21, 2.26, 34.36], [1.6, 4.56, 33.51], [3.76, 2.85, 33.37], [-0.25, 3.42, 32.29], [1.91, 1.72, 32.14], [2.3, 4.01, 31.21], [4.43, 2.39, 30.46], [-0.07, 3.24, 29.59], [1.86, 1.74, 29.82], [5.68, 1.33, 43.48], [-0.54, 6.22, 43.37], [3.22, 0.68, 42.75], [3.75, 5.42, 42.02], [5.65, 1.35, 41.15], [-0.3, 6.03, 40.94], [3.81, 0.22, 39.88], [4.43, 4.89, 39.68], [6.34, 0.81, 38.87], [0.27, 5.58, 38.15], [3.96, 0.11, 37.37], [4.28, 5.01, 37.2], [5.79, 1.24, 36.03], [-0.44, 6.14, 35.86], [3.24, 0.67, 35.08], [3.73, 5.45, 34.33], [5.63, 1.36, 33.51], [-0.3, 6.03, 33.38], [3.79, 0.24, 32.23], [4.43, 4.9, 32.0], [6.35, 0.8, 31.21], [0.18, 5.43, 30.46], [3.78, 0.15, 29.75], [4.32, 4.98, 29.52]], "largest_force_eV_per_A": 0.026}, "run_times": ["structure search with the learned potential PET-MAD and D3 (92 atoms): 196 s on 16 vCPUs (AMD EPYC).", "r²SCAN+rVV10 potentials and edges of a bulk crystal in our DFT code (8 atoms): 6 s on 16 vCPUs (AMD EPYC).", "HSE06 band edges of a bulk crystal in our DFT code (8 atoms): 11 s on 16 vCPUs (AMD EPYC).", "r²SCAN+rVV10 relaxation of a slab in our DFT code, 3 runs (44 to 92 atoms): 58 to 450 s each on 16 vCPUs (AMD EPYC, Intel Xeon).", "r²SCAN+rVV10 single point of a slab in our DFT code, 3 runs (44 to 92 atoms): 102 to 315 s each on 16 vCPUs (AMD EPYC, Intel Xeon)."]}